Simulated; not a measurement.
{"formula": "AcSeF", "space_group": "P6_3/mmc", "property": "effective masses", "method": {"name": "r²SCAN without spin–orbit coupling or phonons, as the bare bands' conductivity masses, averaged over each edge's carriers at 300 K", "program": "The DFT code and BoltzTraP2 26.3.1", "known_error": "In our tests against HSE06 with spin–orbit coupling, r²SCAN's mean masses were 8% off for the electrons of 12 semiconductors and 13% off for the holes of nine, which were mostly too light."}, "notes": ["A carrier's mass is the harmonic mean over directions.", "The distance to the next band is the least at one k-point, among the states within 0.1 eV of the edge.", "Spin–orbit coupling on its heavy atoms can change the masses markedly.", "The remaining notes are on the crystal's structure and ground state.", "The gap in r²SCAN is typically 20 to 30% too narrow, by our tests.", "With spin–orbit coupling a gap in r²SCAN is usually too narrow, so it needn't be nearer the real one than the gap without."], "caution": "The crystal's structure or ground state is in some doubt; see the notes after the results.", "structure": {"cell": {"a": 4.372, "c": 8.435}, "sites": [["Ac", "2c", "1/3", "2/3", 0.25], ["Se", "2a", 0, 0, 0], ["F", "2d", "1/3", "2/3", 0.75]], "relaxed_in": "r²SCAN", "starting_structure": "a guess, made by putting other elements into another crystal's structure, and relaxing or resizing it with learned potentials"}, "values": {"electron_mass_mₑ": 0.4, "electron_masses_by_direction_mₑ": {"in the ab plane": 0.41, "along c": 0.37}, "electron_density_of_states_mass_mₑ": 0.39, "effective_density_of_conduction_states_at_300_K_per_cm3": 6.1e+18, "conduction_bottom_at": "Γ", "distance_to_the_next_conduction_band_eV": 1.71, "hole_mass_mₑ": 0.89, "hole_masses_by_direction_mₑ": {"in the ab plane": 1.2, "along c": 0.57}, "hole_density_of_states_mass_mₑ": 0.95, "effective_density_of_valence_states_at_300_K_per_cm3": 2.3e+19, "valence_top_at": "Γ", "distance_to_the_next_valence_band_eV": 0.0}, "ground_state": {"method": "r²SCAN", "program": "dft", "energy_above_hull_meV_per_atom": 0, "magnetic_order": "none"}, "notes_on_the_results": {"notes": ["The remaining notes are on the crystal's structure and ground state.", "Learned potentials relaxed some other structures of this formula and put them higher, and DFT didn't calculate them, so one may still be lower."]}, "run_times": {"this_property": ["r²SCAN single point with band energies, 4 runs (6 atoms, 81 k-points): from 6 s (bands at 16 k-points) to 14 s (bands at 48 k-points) on 4 vCPUs (Intel Xeon), summing to 39 s.", "r²SCAN single point with band energies, 2 runs (6 atoms, 81 k-points, bands at 320 k-points): 6 to 10 s each on 16 vCPUs.", "BoltzTraP2, band interpolation and Boltzmann transport (6 atoms, 5 bands, 163 irreducible k-points): 32 s on 4 vCPUs (Intel Xeon).", "Together these used 9.0 vCPU-minutes."]}}